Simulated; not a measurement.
{"formula": "Ba2PdIn", "space_group": "R3m", "property": "orbital make-up of the electronic states", "method": {"name": "r²SCAN+rVV10, with Löwdin's projections of the states", "program": "our DFT code", "known_error": "In our tests on 61 crystals, our DFT code and VASP agreed within 0.05 eV on a centre and 1 point on a share nine times in ten, but another choice of orbitals often changes a share by 10 to 60% of itself, and typically moves a centre by 0.1 eV, or by 0.3 for an early metal's d and 0.7 for a metal's p."}, "notes": ["Our DFT code projects the states on free atoms' orbitals, made orthogonal by Löwdin's method, and our own script averages over energy, so counts and shares are approximate.", "The remaining notes are on the crystal's structure and ground state.", "r²SCAN+rVV10 can give a metal moments that are too large, or that the real one lacks, and can choose the wrong order."], "caution": "Some of these results are doubtful; see the notes after them.", "structure": {"cell": {"a": 4.765, "c": 24.794}, "sites": [["Ba", "3a", 0, 0, 0], ["Ba", "3a", 0, 0, 0.1721], ["Pd", "3a", 0, 0, 0.4174], ["In", "3a", 0, 0, 0.7531]], "relaxed_in": "r²SCAN+rVV10", "starting_structure": "a guess, made by putting other elements into a known structure and scaling its cell"}, "values": {"filled_shells": null, "shares_at_the_fermi_level_percent": null}, "ground_state": {"method": "r²SCAN+rVV10", "program": "our DFT code", "energy_above_hull_meV_per_atom": 78, "magnetic_order": "ferromagnetic", "kind_of_order_is_decided_in_this_method": false}, "notes_on_the_results": {"notes": ["A run for this analysis departs from the ground state's: a moment differs by 0.17 μB. So one of the two isn't converged, or they are in different states. For that reason its figures, which follow, don't count as the crystal's values. Filled states per atom, of the shells that this analysis covers, with their centre, and in brackets their mean energies around the 10% and the 90% mark: Ba 5p, 6.0 electrons at −14.25 eV (−14.58 to −14.09); Pd 4d, 9.5 electrons at −2.76 eV (−3.31 to −2.15); In 5s, 1.6 electrons at −5.37 eV (−6.30 to −1.39); In 5p, 2.7 electrons at −1.63 eV (−5.41 to −0.14). Energies are from the Fermi level, and states are counted down to −12 eV, or −17 for Ba 5p, In 5s and In 5p. A shell may have gaps between its marks, and a little weight in a distant band can pull either one far out.", "A run for this analysis departs from the ground state's: a moment differs by 0.17 μB. So one of the two isn't converged, or they are in different states. For that reason its figures, which follow, don't count as the crystal's values. States at the Fermi level, per eV and per atom of each element: Ba 5d 0.757, Pd 4d 0.238, In 5s 0.057 and In 5p 1.088. So the states there are 45% Ba 5d, 7% Pd 4d, 2% In 5s, 32% In 5p and 14% in other orbitals. The d shell of Ba is wide enough to take in part of its neighbours' states, so its share can be too high. All the states, of both spins, per eV and atom: 0.845 at the Fermi level. Below it they average 0.974 over 0.3 eV and 0.597 over 1.5 eV, and above it 0.884 and 1.068. Within 1.5 eV of the Fermi level, and averaged over about 0.1 eV, that density is highest (2.05) at +0.95 eV, and stays above half of that from +0.78 to +1.28 eV. It is lowest (0.24) at −1.10 eV.", "The remaining notes are on the crystal's structure and ground state.", "The magnetic order is undecided, since a rougher run with opposed spins, which are slight within the atomic spheres, ended near or below parallel spins and wasn't followed up."]}, "run_times": {"this_property": ["Our DFT code, r²SCAN+rVV10 single point with density of states, 4 runs (4 atoms, 16×16×16 k-mesh for the density of states, spin-polarised): from 1.9 min (9×9×9 k-mesh) to 3.7 min (13×13×13 k-mesh) on 16 vCPUs (AMD EPYC), summing to 11 min.", "Of these, the runs added for the analysis of the shells (methods run: r²SCAN+rVV10) used 94 vCPU-minutes.", "Of these, the runs added for the analysis of the Fermi level (methods run: r²SCAN+rVV10) used 78 vCPU-minutes.", "A calculation may also rest on runs that weren't added for it."]}}